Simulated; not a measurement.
{"reaction": "Co(CH2CHCH2)(CO)3 + N2H4 → Co(NH2NH)(CO)3 + CH3CHCH2", "what": "Protolysis in the gas: the NH2NH of N2H4 takes the place of CH2CHCH2 on Co, and that leaves with its H.", "abbreviations": {"CH2CHCH2": "allyl"}, "about": "One reaction of two uncharged molecules in the gas. The first is a precursor for atomic layer or chemical vapour deposition, a fragment of one or the product of its earlier exchanges, and the other a co-reactant, etchant, by-product or radical that it may meet. Such reactions run where doses overlap, and are only analogues of those on a surface. The reaction was listed by rule, so the same pair may react faster in another way, and its molecules may never have been made. Each is taken as a monomer, though some, such as BH3 and many of Al's, dimerise. Formulas show which atoms are joined, and no multiple bonds.", "method": {"program": "PySCF 2.15.1, in Gaussian basis sets with density fitting. Elements beyond Kr have scalar-relativistic core potentials, and lighter ones no relativity.", "search": "The learned potential OrbMol-v2 searched each molecule's shapes, conformers and spins. It sought the path from random guesses with the bonds half made, and by drawing the free molecules together, and followed each saddle down on both sides. Isomers of one complex are taken to interconvert freely.", "structures": "The lowest few forms of each molecule and the lowest path's saddles were relaxed in ωB97X-D3(BJ), in def2-TZVP with def2-SVP on C and H. So were that path's intermediates, and the reactants' complex and the deepest one where the potential binds them by over 34 kJ/mol, in one whole spin. That functional also gave the harmonic vibrations (by finite differences), the dipoles, the Mayer bond orders and the Hirshfeld charges, whose free atoms are spherical, spin-restricted Hartree–Fock ones.", "energies": "Single points on those structures in def2-TZVPD, with no counterpoise correction. ωB97M-V is the main method, and each molecule has the spin that is lowest in it. Open shells are unrestricted, and so is a singlet saddle, pair's complex or molecule with a partly filled d shell, where ωB97X-D3(BJ) finds that lower. Those states were tested for stability only in that functional, from which the others start. The d⁰ molecules of Cr, Ru and Os were tested too, unless a doubt says otherwise, but are taken as open shells only where all four functionals prefer that by 8 kJ/mol or more, since exact exchange favours it. Other singlet molecules are restricted and untested. r²SCAN has no exact exchange, and usually puts barriers too low. Spin–orbit coupling is left out, but for the levels of free O, OH and halogen atoms, which are from separate first-order PBE0 runs in our DFT code.", "CCSD(T)": "On restricted Hartree–Fock orbitals with a frozen core, in def2-TZVPP, plus MP2's change on going to def2-QZVPP. It isn't extrapolated to a complete basis. Transition metals' outer s and p shells, and the d shells of Ga to Br and In to I, are correlated in these valence bases with no counterpoise correction, which overbinds their saddles and complexes (by up to 26 kJ/mol, or 39%, in a few tests in MP2).", "thermal_terms": "Ideal gases at 1 bar, of rigid rotors with unscaled harmonic vibrations, each in one conformer. The entropy of modes under about 100 cm⁻¹ is damped by Grimme's formula. All the methods share these terms.", "rates": "Transition-state theory from the free reactants over each saddle, with Eckart's tunnelling. That is in series with their meeting, as hard spheres 5 Å across, and with the products' parting, by detailed balance with such a meeting (or for a single product, with its falling apart at kT/h). They're forward rates, in the limit of high pressure, with any complex in a steady state. An error of 10 kJ/mol changes one eightfold at 300 °C. The shared entropies' error can be tenfold too, and isn't in the spread."}, "known_errors": ["Against measurements on small molecules, ωB97M-V missed three of our five marks. Its reaction enthalpies are off by 7 kJ/mol on average (8%) in 27 cases with no transition metal, which passed, and by 20 (24%) in 14 with one, which missed. Its 16 rates of abstraction are off threefold on average, which passed. Its 12 other rates are off twentyfold, and their changes between like cases by 106%, which missed. The worst are its only two of transition metals: Ti(NMe2)4 with NH3 is ten million times too slow, for no known reason, and Fe(CO)4 with H2, which changes spin, 20,000 times too fast. Its 20 activation energies are off by 7 kJ/mol (42%), which missed. In that order CCSD(T), which lacks that Ti case, is off by 6%, 16%, elevenfold, eightfold and 21%. Four more cases have no calculated rate. Nearly all the rates are of silanes and germanes, and none is of Mo, W, Ru, Rh or Ir, nor of an exchange between centres, a silylation, an addition to an oxo or a transfer of O.", "In 47 random cases with a rate, most of them small, a separate search from other random starts gave one over ten times higher in 1 (2%), by 300,000 times, and over ten times lower in 2.", "DFT refines only the potential's lowest saddle for a stage, unless that fails. "], "molecules": {"Co(CH2CHCH2)(CO)3": {"spin": "singlet", "reacting_bonds": ["Co–C 1.99 Å, order 0.48; summed over that group's 3 donor atoms, 1.93"], "charges_e": ["Co -0.02"], "dipole_D": 1.75, "symmetry_number": 1}, "N2H4": {"spin": "singlet", "reacting_bonds": ["H–N 1.02 Å, order 0.99"], "dipole_D": 2.04, "symmetry_number": 2}, "Co(NH2NH)(CO)3": {"spin": "singlet", "other_spins_over_it_kJ_mol": {"triplet": {"ωB97M-V": 24.8, "PW6B95-D3(BJ)": 29.1, "PBE0-D3(BJ)": 32.8, "r²SCAN-D4": 70.3}}, "reacting_bonds": ["Co–N 1.91 Å, order 0.86; summed over that group's 2 donor atoms, 1.32"], "charges_e": ["Co -0.03"], "dipole_D": 3.96, "symmetry_number": 1}, "CH3CHCH2": {"spin": "singlet", "reacting_bonds": ["H–C 1.10 Å, order 0.96"], "dipole_D": 0.39, "symmetry_number": 1}}, "reaction_enthalpy_at_298_K_kJ_mol": {"ωB97M-V": 31.8, "PW6B95-D3(BJ)": 27.6, "PBE0-D3(BJ)": 32.8, "r²SCAN-D4": 26.7, "CCSD(T)": 33.8, "range": "7.1 kJ/mol, 23% of their mean size", "signs": "agree"}, "of_which_zero_point_kJ_mol": -3.0, "reaction_entropy_at_298_K_J_mol_K": 24.3, "ωB97M-V_reaction_free_energy_at_1_bar_kJ_mol": {"100 °C": 22.7, "200 °C": 20.2, "300 °C": 17.7, "400 °C": 15.3}, "paths": [{"whole_spin": "singlet", "tries": 248, "path": "The lowest found. A lower one may exist.", "stages": [{"saddle_between": "the reactants' complex and the products' complex, by descents on the potential, whose saddle is like this one", "imaginary_mode_cm-1": "1361i", "enthalpy_over_the_free_reactants_at_298_K_kJ_mol": {"ωB97M-V": 99.4, "PW6B95-D3(BJ)": 95.2, "PBE0-D3(BJ)": 81.7, "r²SCAN-D4": 71.7, "range": "27.7 kJ/mol, 32% of their mean size", "signs": "agree"}, "of_which_zero_point_kJ_mol": -9.3, "entropy_at_298_K_J_mol_K": -166.8, "parting": ["Co–C 2.24 Å, order 0.46; summed over that group's 3 donor atoms, 0.69", "H–N 1.36 Å, order 0.36"], "forming": ["Co–N 1.93 Å, order 0.74", "H–C 1.34 Å, order 0.61"], "charge_on_the_first_reactants_atoms_e": -0.05, "structure_Å": "Co 0.00 0.00 0.00; C -1.05 1.31 -1.48; H -1.83 1.83 -0.90; H -0.29 1.97 -1.90; C -1.42 0.17 -2.21; H -0.69 -0.20 -2.94; C -2.60 -0.59 -1.99; H -2.80 -1.41 -2.69; H -3.50 -0.01 -1.72; C 0.63 -1.65 -0.40; O 1.01 -2.70 -0.61; C 0.13 0.75 1.64; O 0.27 1.17 2.69; C 1.45 0.82 -0.63; O 2.37 1.37 -1.03; N -2.55 -0.03 1.31; H -3.50 -0.38 1.17; H -2.55 0.91 0.91; N -1.68 -0.82 0.47; H -1.55 -1.69 0.98; H -2.24 -0.98 -0.76"}]}], "rates": {"°C": [100, 200, 300, 400], "log10_rate_constant_cm3_per_molecule_and_s": {"ωB97M-V": [-28.5, -25.6, -23.6, -22.2], "PW6B95-D3(BJ)": [-27.9, -25.1, -23.2, -21.9], "PBE0-D3(BJ)": [-26.0, -23.6, -22.0, -20.8], "r²SCAN-D4": [-24.6, -22.5, -21.1, -20.0], "range": [3.9, 3.1, 2.5, 2.2]}, "ωB97M-V_log10_chance_per_collision": [-19.1, -16.3, -14.3, -13.0], "ωB97M-V_limited_at_300_°C_by": "a saddle", "ωB97M-V_tunnelling_factor_at_the_highest_saddle": [4.1, 2.3, 1.7, 1.5]}, "doubts": ["Some of these results are doubtful; see the notes after them."], "notes_on_the_results": {"doubts": ["CCSD(T) is unsure for Co(CH2CHCH2)(CO)3, whose T1 diagnostic is 0.052.", "CCSD(T) is unsure for Co(NH2NH)(CO)3, whose T1 diagnostic is 0.054."]}, "run_times": ["search over shapes, conformers and spins, with the learned potential OrbMol-v2, 4 runs (6 to 15 atoms): 16 to 84 s each on 4 vCPUs (AMD EPYC).", "ωB97X-D3(BJ) relaxations and vibrations, and single points in four functionals, in PySCF, 2 runs (12 to 15 atoms): 2,497 to 3,777 s each on 8 vCPUs (AMD EPYC).", "ωB97X-D3(BJ) relaxations and vibrations, and single points in four functionals, in PySCF, 2 runs (6 to 9 atoms): 35 to 117 s each on 4 vCPUs (AMD EPYC).", "search for a reaction's path, with the learned potential OrbMol-v2, 3 runs (21 atoms): 498 to 2,168 s each on 16 vCPUs (AMD EPYC, Intel Xeon).", "ωB97X-D3(BJ) saddle search and vibrations, and single points in four functionals, in PySCF (21 atoms): 2,632 s on 16 vCPUs (AMD EPYC).", "CCSD(T) in a triple-zeta basis, and MP2 in that and a quadruple-zeta one, in PySCF (15 atoms): 4,518 s on 32 vCPUs (AMD EPYC).", "CCSD(T) in a triple-zeta basis, and MP2 in that and a quadruple-zeta one, in PySCF, 2 runs (6 to 9 atoms): 22 to 78 s each on 4 vCPUs (AMD EPYC, Intel Xeon).", "CCSD(T) in a triple-zeta basis, and MP2 in that and a quadruple-zeta one, in PySCF (12 atoms): 4,655 s on 16 vCPUs (AMD EPYC)."]}